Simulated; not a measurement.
{"series": "Local modes of Y_Al–H_i in α-Al₂O₃, by charge", "what_changes": "the charge", "about": "These values are gathered from the members' own records, and the series may have further members that aren't given here. A pair of members is compared in the methods that have both. The methods disagree on it if two put it in opposite orders, each by more than any stated margin, and it's otherwise too close to tell if one is within that margin. Signs are counted likewise. A percentage is null where the mean size is within the margin. Agreement between methods doesn't show that they're right.", "quantities": [{"quantity": "the harmonic wavenumber of the highest local vibrational mode of the defect's light atoms and their neighbours, in cm⁻¹", "methods_and_checks": ["Plane-wave PAW DFT in VASP, by finite displacements, in cells of 64 to 224 sites. Each method relaxes the defect itself, on one fixed lattice. A mode counts as local only outside the host's phonon bands, so a defect with none may still vibrate faster than one whose mode lies in a gap between them. Another method's value is for the mode that is highest in r²SCAN, though it may not be that method's own highest. It's r²SCAN's value times their ratio, which may be from a smaller cell or fewer k-points. A small v is a vacancy. For modes of H, r²SCAN passed a check against 43 measured lines, mostly stretches, in Si, Ge, III–V and II–VI compounds and oxides. Taking the anharmonic fundamental where one is given, it was 3.3% off on average and 12% at worst, and its changes between defects in one host were 15% off, with the right sign in all 61 that were over 3%. Ten of those stretches have only a harmonic value, which was 5% too high on average. With the same anharmonic shifts, HSE06 was about 4% off (mostly too high), PBEsol 6% (mostly too low) and RPBE 3%."], "members": [{"member": "-1", "note": "In r²SCAN it lies 182% above the host's phonon bands. The light atom with the largest share is H (99%), which is nearest to Al at 1.60 Å and Y at 1.82 Å.", "r²SCAN": 2470.0, "HSE06": 2455.0, "PBEsol": 2409.0, "RPBE": 2442.0}, {"member": "+1", "note": "In r²SCAN it lies 271% above the host's phonon bands. The light atom with the largest share is H (94%), which is nearest to O at 0.99 Å.", "r²SCAN": 3256.0, "HSE06": 3336.0, "PBEsol": 2946.0, "RPBE": 3123.0}], "agreement": {"margin": 10.0, "all methods": {"on_each_member's_sign": {"agree": 2, "disagree": 0}, "on_each_pair's_order": {"agree": 1, "disagree": 0}}, "HSE06 against r²SCAN": {"on_each_member's_sign": {"agree": 2, "disagree": 0}, "on_each_pair's_order": {"agree": 1, "disagree": 0}, "mean_difference": 32.5, "mean_absolute_difference_as_percent_of_the_mean_size": 1.7, "mean_absolute_difference_in_changes_between_members_as_percent_of_their_mean_size": 12.1}, "PBEsol against r²SCAN": {"on_each_member's_sign": {"agree": 2, "disagree": 0}, "on_each_pair's_order": {"agree": 1, "disagree": 0}, "mean_difference": -186.0, "mean_absolute_difference_as_percent_of_the_mean_size": 6.5, "mean_absolute_difference_in_changes_between_members_as_percent_of_their_mean_size": 31.7}, "RPBE against r²SCAN": {"on_each_member's_sign": {"agree": 2, "disagree": 0}, "on_each_pair's_order": {"agree": 1, "disagree": 0}, "mean_difference": -80.5, "mean_absolute_difference_as_percent_of_the_mean_size": 2.8, "mean_absolute_difference_in_changes_between_members_as_percent_of_their_mean_size": 13.4}}}]}